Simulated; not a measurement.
{"title": "Ordered monolayers of R–SH (R = undec-10-enyl) on bare α-Al₂O₃(0001)", "method": "Plane-wave PAW DFT in VASP 6.6.1, at 0 K with no vibrations. rev-vdW-DF2 relaxed the structures, and r²SCAN+rVV10, optB88-vdW and BEEF-vdW are single points on those. The three vdW-DFs use VASP's recommended PAW datasets at 500 eV, and r²SCAN+rVV10 harder ones at 600 eV. The single points have real-space projectors, a dipole correction and on a metal a finer mesh of k-points than the relaxations. Smearing is Gaussian, of 0.15 eV on a metal and otherwise 0.03, and energies are extrapolated to none. At each density, rigid molecules with extended chains were packed from random starts, the learned potential PET-MAD-S with D3 relaxed and varied the best of those, and DFT relaxed the lowest few. The free molecule is the lowest of up to four conformers, with its chain extended. A second search on the potential began from the lowest arrangements of the heads and their protons that it had found with ethyl tails.", "known_errors": "This kind of calculation missed our marks against measured monolayers, each of which was compared at its measured density, or else at the one with the lowest energy per molecule. For 33 layers the change of work function was off by 0.5 to 0.6 eV (69 to 87%, by the functional), mostly too negative, which is about as poor as guessing one value. Only 8 of those were measured from a clean face, and there rev-vdW-DF2 was off by 0.4 eV (56%). The tilts of 22 were off by 23° (109%), mostly too large. The thicknesses of 13 were off by 18%, and the densities of 18 by 19%, both mostly too small. The energies are unchecked. A second, harder search of 55 random layers found a packing over 0.1 eV lower for 3 of them, by up to 0.3 eV (16%). It moved their changes of work function, which depend strongly on the packing, by about 0.14 eV (12%) on average, and by up to 1.6 eV. Finer k-points moved 16 layers' energies by at most 0.02 eV (0.3% on average). The layer is a perfect crystal with at most three molecules in its cell, on a flat face. So small a cell can space the heads unevenly, which overstates a layer's crowding. A real layer has disordered chains, domains and pinholes, and may rebuild the face, as thiolates do on Cu, Ag and Au by binding adatoms. The search started from the stated form of the head, with acidic protons free to move, so another form may be lower. No barrier to forming the layer, or to its falling apart, was calculated. The energies leave out the entropy that a gas loses on binding, and any solvent, so they don't by themselves say which density forms. ", "face": {"name": "bare α-Al₂O₃(0001)", "made": "The slab was cut from the bulk crystal, with 4 Al–O₃–Al layers, of which the lowest is held. Its back is bare and relaxed. It keeps the lattice constants of r²SCAN+rVV10, and was relaxed again in each layer's own cell."}, "molecule": {"formula": "C₁₁H₂₂S", "smiles": "SCCCCCCCCCC=C", "R": "undec-10-enyl"}, "equation": "R–SH → RS* + H*", "notation": "* marks what is on the face, and a negative energy is downhill from the clean face and the gas. The H* is on one of the face's anions. A tilt is from the face's normal, and the thickness runs from the clean face's highest atom to each molecule's highest, both other than H, and is averaged over the cell's molecules. The change of work function is that of the vacuum level over the face, against that under the slab. It leaves out band bending.", "layers": [{"molecules_per_nm²": 5.11, "area_per_molecule_Å²": 19.6, "molecules_in_the_cell": 1, "k_points": "4×4", "energy_of_the_equation_per_molecule_eV": {"rev-vdW-DF2": -2.22, "r²SCAN+rVV10": -2.28, "optB88-vdW": -2.65, "BEEF-vdW": -1.84}, "energy_per_area_in_rev-vdW-DF2_eV_per_nm²": -11.3, "change_of_work_function_eV": {"rev-vdW-DF2": 0.83, "r²SCAN+rVV10": 0.99, "optB88-vdW": 0.85, "BEEF-vdW": 0.96}, "tilt_of_each_tail_degrees": [26], "thickness_Å": 14.8, "gauche_bonds_within_the_cell's_tails": 0, "each_molecule's_bonds_to_the_face_Å": ["S–Al 2.22"], "packings_relaxed_with_the_potential": 160, "DFT's_other_packings_above_it_eV_per_molecule": [0.05, 0.06]}, {"molecules_per_nm²": 3.41, "area_per_molecule_Å²": 29.3, "molecules_in_the_cell": 2, "k_points": "2×4", "energy_of_the_equation_per_molecule_eV": {"rev-vdW-DF2": -2.21, "r²SCAN+rVV10": -2.31, "optB88-vdW": -2.63, "BEEF-vdW": -1.89}, "energy_per_area_in_rev-vdW-DF2_eV_per_nm²": -7.5, "change_of_work_function_eV": {"rev-vdW-DF2": 1.3, "r²SCAN+rVV10": 1.44, "optB88-vdW": 1.31, "BEEF-vdW": 1.4}, "tilt_of_each_tail_degrees": [51, 54], "thickness_Å": 11.3, "gauche_bonds_within_the_cell's_tails": 0, "each_molecule's_bonds_to_the_face_Å": ["S–Al 2.21", "S–Al 2.21"], "packings_relaxed_with_the_potential": 470, "DFT's_other_packings_above_it_eV_per_molecule": [0.05, 0.14]}, {"molecules_per_nm²": 2.56, "area_per_molecule_Å²": 39.1, "molecules_in_the_cell": 1, "k_points": "2×4", "energy_of_the_equation_per_molecule_eV": {"rev-vdW-DF2": -2.3, "r²SCAN+rVV10": -2.4, "optB88-vdW": -2.72, "BEEF-vdW": -1.9}, "energy_per_area_in_rev-vdW-DF2_eV_per_nm²": -5.9, "change_of_work_function_eV": {"rev-vdW-DF2": 0.7, "r²SCAN+rVV10": 0.81, "optB88-vdW": 0.71, "BEEF-vdW": 0.77}, "tilt_of_each_tail_degrees": [63], "thickness_Å": 8.6, "gauche_bonds_within_the_cell's_tails": 0, "each_molecule's_bonds_to_the_face_Å": ["S–Al 2.21"], "packings_relaxed_with_the_potential": 228, "DFT's_other_packings_above_it_eV_per_molecule": [0.21, 0.33]}], "between_the_densities": {"molecules_per_nm²_with_the_lowest_energy_per_molecule": {"rev-vdW-DF2": 2.56, "r²SCAN+rVV10": 2.56, "optB88-vdW": 2.56, "BEEF-vdW": 2.56}, "one_density_is_within_0.05_eV_of_the_lowest_in_every_method": true, "energy_of_each_added_molecule_eV": {"from 2.56 to 3.41 per nm²": {"rev-vdW-DF2": -2.0, "r²SCAN+rVV10": -2.0, "optB88-vdW": -2.3, "BEEF-vdW": -1.9}, "from 3.41 to 5.11 per nm²": {"rev-vdW-DF2": -2.2, "r²SCAN+rVV10": -2.2, "optB88-vdW": -2.7, "BEEF-vdW": -1.7}}, "note": "An added molecule's energy is a small difference between two layers, which magnifies their errors several times."}, "structure_of_one_layer": {"molecules_per_nm²": 5.11, "cell_Å": [[4.491, -1.556, 0.0], [-0.898, 4.668, 0.0], [0.0, 0.0, 42.0]], "atoms_Å": ["Al 0.00 0.00 1.00 held", "O 2.92 -0.97 1.14 held", "O 3.87 1.45 1.14 held", "O 1.30 1.07 1.14 held", "Al 0.90 2.59 2.00 held", "Al 2.70 0.52 2.30", "O 0.62 4.05 3.31", "O -0.21 1.62 3.29", "O 2.30 2.11 3.30", "Al -0.00 0.00 4.18", "Al 0.91 2.59 4.64", "O -0.63 3.18 5.49", "O 1.09 0.96 5.52", "O 2.24 3.60 5.51", "Al 2.66 0.51 6.43", "Al 0.05 -0.08 6.78", "O 2.50 1.94 7.64", "O 1.60 -0.51 7.57", "O 4.21 -0.09 7.89", "Al 1.06 2.63 8.35", "S 1.39 3.40 10.40", "C 2.20 2.08 11.40", "C 2.67 2.64 12.74", "C 3.25 1.56 13.64", "C 3.71 2.09 15.00", "C 4.24 1.01 15.93", "C 4.66 1.56 17.30", "C 5.16 0.49 18.27", "C 5.58 1.06 19.62", "C 5.97 -0.01 20.64", "C 6.47 0.56 21.94", "C 7.50 0.08 22.64", "H 1.47 1.27 11.56", "H 3.05 1.66 10.84", "H 3.42 3.43 12.56", "H 1.82 3.14 13.25", "H 2.50 0.76 13.79", "H 4.11 1.08 13.12", "H 4.49 2.87 14.85", "H 2.86 2.61 15.49", "H 5.10 0.50 15.46", "H 3.46 0.24 16.08", "H 5.45 2.32 17.16", "H 3.81 2.10 17.75", "H 4.36 -0.26 18.42", "H 6.00 -0.06 17.81", "H 4.76 1.68 20.04", "H 6.44 1.76 19.47", "H 5.09 -0.65 20.83", "H 6.74 -0.68 20.21", "H 5.93 1.43 22.32", "H 8.06 -0.80 22.30", "H 7.81 0.52 23.59", "H 3.67 -0.31 8.72"]}, "run_times": ["rev-vdW-DF2 relaxation of a molecule in VASP, with the learned potential PET-MAD-S choosing the steps, 4 runs (34 atoms): 273 to 756 s each on 32 vCPUs (AMD EPYC).", "single points of a molecule in VASP, in rev-vdW-DF2, optB88-vdW, BEEF-vdW (34 atoms): 406 s on 32 vCPUs (AMD EPYC).", "single points of a molecule in VASP, in r²SCAN+rVV10 (34 atoms): 473 s on 32 vCPUs (Intel Xeon).", "search over packings with the learned potential PET-MAD-S and D3, 12 runs (29 to 74 atoms): 110 to 579 s each on 16 vCPUs (AMD EPYC, Intel Xeon).", "rev-vdW-DF2 relaxation in VASP, with the learned potential PET-MAD-S choosing the steps, 12 runs (54 to 128 atoms): 561 to 2,603 s each on 32 vCPUs (AMD EPYC, Intel Xeon).", "rev-vdW-DF2 relaxation in VASP, with the learned potential PET-MAD-S choosing the steps, 4 runs (20 to 40 atoms): 443 to 859 s each on 16 vCPUs (AMD EPYC).", "single points in VASP, in rev-vdW-DF2, optB88-vdW, BEEF-vdW, 4 runs (54 to 128 atoms): 423 to 1,319 s each on 32 vCPUs (AMD EPYC).", "single points in VASP, in r²SCAN+rVV10, 6 runs (20 to 128 atoms): 375 to 2,062 s each on 32 vCPUs (AMD EPYC).", "single points in VASP, in rev-vdW-DF2, with spin, 3 runs (54 to 128 atoms): 331 to 1,149 s each on 32 vCPUs (AMD EPYC).", "single points in VASP, in rev-vdW-DF2, optB88-vdW, BEEF-vdW, 2 runs (20 to 40 atoms): 427 to 728 s each on 16 vCPUs (AMD EPYC).", "search over packings with the learned potential PET-MAD-S and D3, 6 runs (78 to 128 atoms): 553 to 1,432 s each on 32 vCPUs (AMD EPYC, Intel Xeon)."]}